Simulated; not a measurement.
{"reaction": "Ir(MeCp) + GeH4 → IrH(GeH3)(MeCp)", "what": "Oxidative addition in the gas: the metal inserts into the Ge–H bond of GeH4.", "abbreviations": {"MeCp": "methylcyclopentadienyl, C6H7"}, "about": "One reaction of two uncharged molecules in the gas. The first is a precursor for atomic layer or chemical vapour deposition, a fragment of one or the product of its earlier exchanges, and the other a co-reactant, etchant, by-product or radical that it may meet. Such reactions run where doses overlap, and are only analogues of those on a surface. The reaction was listed by rule, so the same pair may react faster in another way, and its molecules may never have been made. Each is taken as a monomer, though some, such as BH3 and many of Al's, dimerise. Formulas show which atoms are joined, and no multiple bonds.", "method": {"program": "PySCF 2.15.1, in Gaussian basis sets with density fitting. Elements beyond Kr have scalar-relativistic core potentials, and lighter ones no relativity.", "search": "The learned potential OrbMol-v2 searched each molecule's shapes, conformers and spins. It sought the path from random guesses with the bonds half made, and by drawing the free molecules together, and followed each saddle down on both sides. Isomers of one complex are taken to interconvert freely.", "structures": "The lowest few forms of each molecule and the lowest path's saddles were relaxed in ωB97X-D3(BJ), in def2-TZVP with def2-SVP on C and H. So were that path's intermediates, and the reactants' complex and the deepest one where the potential binds them by over 34 kJ/mol, in one whole spin. That functional also gave the harmonic vibrations (by finite differences), the dipoles, the Mayer bond orders and the Hirshfeld charges, whose free atoms are spherical, spin-restricted Hartree–Fock ones.", "energies": "Single points on those structures in def2-TZVPD, with no counterpoise correction. ωB97M-V is the main method, and each molecule has the spin that is lowest in it. Open shells are unrestricted, and so is a singlet saddle, pair's complex or molecule with a partly filled d shell, where ωB97X-D3(BJ) finds that lower. Those states were tested for stability only in that functional, from which the others start. The d⁰ molecules of Cr, Ru and Os were tested too, unless a doubt says otherwise, but are taken as open shells only where all four functionals prefer that by 8 kJ/mol or more, since exact exchange favours it. Other singlet molecules are restricted and untested. r²SCAN has no exact exchange, and usually puts barriers too low. Spin–orbit coupling is left out, but for the levels of free O, OH and halogen atoms, which are from separate first-order PBE0 runs in our DFT code.", "CCSD(T)": "On restricted Hartree–Fock orbitals with a frozen core, in def2-TZVPP, plus MP2's change on going to def2-QZVPP. It isn't extrapolated to a complete basis. Transition metals' outer s and p shells, and the d shells of Ga to Br and In to I, are correlated in these valence bases with no counterpoise correction, which overbinds their saddles and complexes (by up to 26 kJ/mol, or 39%, in a few tests in MP2).", "thermal_terms": "Ideal gases at 1 bar, of rigid rotors with unscaled harmonic vibrations, each in one conformer. The entropy of modes under about 100 cm⁻¹ is damped by Grimme's formula. All the methods share these terms.", "rates": "Transition-state theory from the free reactants over each saddle, with Eckart's tunnelling. That is in series with their meeting, as hard spheres 5 Å across, and with the products' parting, by detailed balance with such a meeting (or for a single product, with its falling apart at kT/h). They're forward rates, in the limit of high pressure, with any complex in a steady state. An error of 10 kJ/mol changes one eightfold at 300 °C. The shared entropies' error can be tenfold too, and isn't in the spread."}, "known_errors": ["Against measurements on small molecules, ωB97M-V missed three of our five marks. Its reaction enthalpies are off by 7 kJ/mol on average (8%) in 27 cases with no transition metal, which passed, and by 20 (24%) in 14 with one, which missed. Its 16 rates of abstraction are off threefold on average, which passed. Its 12 other rates are off twentyfold, and their changes between like cases by 106%, which missed. The worst are its only two of transition metals: Ti(NMe2)4 with NH3 is ten million times too slow, for no known reason, and Fe(CO)4 with H2, which changes spin, 20,000 times too fast. Its 20 activation energies are off by 7 kJ/mol (42%), which missed. In that order CCSD(T), which lacks that Ti case, is off by 6%, 16%, elevenfold, eightfold and 21%. Four more cases have no calculated rate. Nearly all the rates are of silanes and germanes, and none is of Mo, W, Ru, Rh or Ir, nor of an exchange between centres, a silylation, an addition to an oxo or a transfer of O.", "In 47 random cases with a rate, most of them small, a separate search from other random starts gave one over ten times higher in 1 (2%), by 300,000 times, and over ten times lower in 2.", "DFT refines only the potential's lowest saddle for a stage, unless that fails. "], "molecules": {"Ir(MeCp)": {"spin": "triplet", "other_spins_over_it_kJ_mol": {"singlet": {"ωB97M-V": 32.2, "PW6B95-D3(BJ)": 19.5, "PBE0-D3(BJ)": 25.1, "r²SCAN-D4": 26.0}}, "charges_e": ["Ir +0.03"], "dipole_D": 0.5, "symmetry_number": 1}, "GeH4": {"spin": "singlet", "reacting_bonds": ["Ge–H 1.53 Å, order 0.96"], "charges_e": ["Ge +0.24"], "dipole_D": 0.0, "symmetry_number": 12}, "IrH(GeH3)(MeCp)": {"spin": "singlet", "reacting_bonds": ["Ir–Ge 2.42 Å, order 0.94", "Ir–H 1.61 Å, order 0.90"], "charges_e": ["Ir +0.07"], "dipole_D": 4.75, "symmetry_number": 1}}, "the_parted_bond_in_the_product": "Ge–H 2.71 Å, order 0.05", "reaction_enthalpy_at_298_K_kJ_mol": {"ωB97M-V": -304.0, "PW6B95-D3(BJ)": -303.1, "PBE0-D3(BJ)": -309.2, "r²SCAN-D4": -307.9, "CCSD(T)": -323.7, "range": "20.6 kJ/mol, 7% of their mean size", "signs": "agree"}, "of_which_zero_point_kJ_mol": 8.3, "reaction_entropy_at_298_K_J_mol_K": -155.3, "ωB97M-V_reaction_free_energy_at_1_bar_kJ_mol": {"100 °C": -245.5, "200 °C": -229.3, "300 °C": -213.2, "400 °C": -197.3}, "paths": [{"whole_spin": "singlet", "tries": 72, "path": "The lowest found. A lower one may exist.", "stages": [{"no_barrier": "On the potential the free reactants can fall together into the product with no barrier. ωB97X-D3(BJ) single points at 20 places on that approach, from +42 to -335 kJ/mol over those molecules in their lowest spins, show none over 4 kJ/mol, though one between two of them wouldn't show, and that functional and basis tend to bind more than ωB97M-V does."}]}, {"whole_spin": "triplet", "tries": 72, "path": "The lowest found. A lower one may exist.", "stages": [{"no_barrier": "On the potential the free reactants can fall together into the product with no barrier. ωB97X-D3(BJ) single points at 22 places on that approach, from +10 to -247 kJ/mol over those molecules in their lowest spins, show none over 4 kJ/mol, though one between two of them wouldn't show, and that functional and basis tend to bind more than ωB97M-V does."}]}], "rates": {"whole_spin": "singlet", "no_saddle": "The methods enter only by the reaction's free energy, so their agreement says nothing of the rate's error.", "°C": [100, 200, 300, 400], "log10_rate_constant_cm3_per_molecule_and_s": {"hard spheres": [-9.5, -9.5, -9.5, -9.4]}, "ωB97M-V_log10_chance_per_collision": [0.0, 0.0, 0.0, 0.0], "ωB97M-V_limited_at_300_°C_by": "the reactants' meeting, so this is only a ceiling, and the need to line up can make the real rate far lower"}, "doubts": ["A single product has to lose its energy in collisions, so at a reactor's low pressure the rate can be far lower, or the product may fall apart in another way.", "An open 5d shell has strong spin–orbit coupling, which is left out, and can move these energies by tens of kJ/mol.", "Some of these results are doubtful; see the notes after them."], "notes_on_the_results": {"doubts": ["The rate is the singlet path's, which the reactants in their lowest spins can reach only by a change of spin. That crossing wasn't calculated, and can make it far slower."]}, "run_times": ["search over shapes, conformers and spins, with the learned potential OrbMol-v2, 3 runs (5 to 19 atoms): 10 to 111 s each on 4 vCPUs (AMD EPYC, Intel Xeon).", "ωB97X-D3(BJ) relaxations and vibrations, and single points in four functionals, in PySCF (14 atoms): 3,401 s on 8 vCPUs (AMD EPYC).", "ωB97X-D3(BJ) relaxations and vibrations, and single points in four functionals, in PySCF (5 atoms): 24 s on 4 vCPUs (AMD EPYC).", "ωB97X-D3(BJ) relaxations and vibrations, and single points in four functionals, in PySCF (19 atoms): 2,914 s on 16 vCPUs (AMD EPYC).", "search for a reaction's path, with the learned potential OrbMol-v2, 2 runs (19 atoms): 229 to 610 s each on 16 vCPUs (AMD EPYC, Intel Xeon).", "ωB97X-D3(BJ) single points along a path, in PySCF, 2 runs (19 atoms): 1,082 to 1,401 s each on 8 vCPUs (AMD EPYC, Intel Xeon).", "CCSD(T) in a triple-zeta basis, and MP2 in that and a quadruple-zeta one, in PySCF, 2 runs (14 to 19 atoms): 6,812 to 14,783 s each on 32 vCPUs (AMD EPYC, Intel Xeon).", "CCSD(T) in a triple-zeta basis, and MP2 in that and a quadruple-zeta one, in PySCF (5 atoms): 44 s on 4 vCPUs (AMD EPYC)."]}